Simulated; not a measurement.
{"formula": "NiVSe2", "space_group": "P2_1/c", "property": "magnetic ground state among collinear orders", "method": {"name": "r²SCAN+rVV10", "program": "dft", "known_error": "On insulators without a U in our tests, it told rightly whether a magnet has a net moment or is an antiferromagnet in 124 of 135, missed measured ordered moments by 0.4 μB on average, and gave an order to 9 of 22 that really have none. Its competing phases and elements may have used any of our builds. Put on one zero, their energies agreed within 0.13 meV per atom in nine of ten, but about one magnetic run in fifty ended in another state."}, "notes": ["The moments are spins alone, and a site's is that within a sphere whose radius is about 0.4 of its atom's shortest bond."], "caution": "Some of these results are doubtful; see the notes after them.", "structure": {"cell": {"a": 7.479, "b": 5.879, "c": 7.534, "beta": 118.45}, "sites": [["Ni", "4e", 0.1297, 0.1431, 0.0596], ["V", "4e", 0.0295, 0.527, 0.8191], ["Se", "4e", 0.2102, 0.7436, 0.1413], ["Se", "4e", 0.3108, 0.2441, 0.3986]], "relaxed_in": "r²SCAN+rVV10", "starting_structure": "a guess, made by putting other elements into a known structure and scaling its cell"}, "values": {"magnetic_order": "antiferromagnetic", "kind_of_order_is_decided_in_this_method": true, "net_moment_μB_per_formula_unit": 0.0, "site_moments_μB": {"Ni": [0.16, -0.16], "V": [1.21, -1.21]}, "list_of_orders": [{"order": "parallel spins on V with Ni opposed", "energy_meV_per_magnetic_atom": 0}, {"order": "spins opposed in none of the V–V pairs at 3.00 Å, none at 3.08 Å and all at 6.28 Å", "energy_meV_per_magnetic_atom": 0.9}, {"order": "spins opposed in all of the V–V pairs at 3.00 Å, all at 3.08 Å and none at 6.28 Å", "energy_meV_per_magnetic_atom": 8.9}, {"order": "the ground state's order (spins opposed in all of the V–V pairs at 3.00 Å, all at 3.08 Å and all at 6.28 Å)", "energy_meV_per_magnetic_atom": 9.2}]}, "ground_state": {"method": "r²SCAN+rVV10", "program": "dft", "energy_above_hull_meV_per_atom": 97}, "notes_on_the_results": {"notes": ["By their coarse meshes of k-points, the list's energies can be several meV off.", "Spins are opposed in all of the V–V pairs at 2.98 Å and in all at 3.08 Å. The spins form alternating (1 1 −1) layers, 1.8 to 2.5 Å apart.", "This is the lowest state found from 57 collinear starts. The list's distances and energies, per V, are from rougher runs with fewer k-points, on the structure relaxed from parallel spins. With the two compared states relaxed and with the full k-points, this state lies 4.7 meV per V below the state whose large V spins are parallel. The list leaves out further states, from +14.4 up.", "Calculated moments can open a gap as narrow as this crystal's in one that is really a metal, as r²SCAN's do in TaSe₂, though a real gap may also be wider."]}}